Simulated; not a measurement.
{"formula": "CaMnP2", "space_group": "P4/nmm", "property": "altermagnetism and spin splitting", "method": {"name": "r²SCAN", "program": "dft", "known_error": "Its classing of a given order agreed with a second analysis for all 137 antiferromagnets in our tests, so it is as sure as the calculated order and structure."}, "notes": ["In the calculated order, spins are opposed in all of the Mn–Mn pairs at 2.69 Å and in none at 3.80 Å. The real crystal's pattern can be another.", "The remaining notes are on the crystal's structure and ground state.", "r²SCAN can give a metal moments that are too large, or that the real one lacks, and can choose the wrong order."], "structure": {"origin_choice": 2, "cell": {"a": 3.801, "c": 10.421}, "sites": [["Ca", "2c", 0.25, 0.25, 0.2832], ["Mn", "2a", 0.75, 0.25, 0], ["P", "2b", 0.75, 0.25, 0.5], ["P", "2c", 0.25, 0.25, 0.8589]], "relaxed_in": "r²SCAN", "starting_structure": "a guess, made by putting other elements into another crystal's structure, and relaxing or resizing it with learned potentials"}, "values": {"is_altermagnet": false, "largest_spin_moment_within_a_sphere_μB": 3.49}, "ground_state": {"method": "r²SCAN", "program": "dft", "energy_above_hull_meV_per_atom": 105, "magnetic_order": "antiferromagnetic"}, "notes_on_the_results": {"notes": ["It isn't an altermagnet, since a translation takes one spin's atoms to the other's, which makes the two spins' bands the same at every k-point. None of the orders that were searched is one.", "The remaining notes are on the crystal's structure and ground state.", "Another structure of this formula, one from our own calculations in space group Amm2, lies 77 meV per atom below the crystal."]}}